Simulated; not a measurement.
{"property": "how strain changes a point defect's energies", "host": "polar Hf0.5Zr0.5O2 with its cations ordered", "formula": "HfZrO4", "defect": "C on a site of O paired with Ta on a site of Hf", "symbol": "C_O–Ta_Hf", "method": "Plane-wave PAW DFT, in a supercell of 144 sites with one k-point away from Γ, Gaussian smearing of 0.01 eV and no symmetry, at 0 K and without vibrations, dispersion or spin–orbit coupling. Each charge starts from its own lowest site, structure and spin, which a search of many sites, rebonded shapes and random moves had found in r²SCAN and HSE06, without strain and with an older build. HSE06 relaxed the atoms to 0.005 eV/Å without strain, and to 0.01 at each strain of the series. DD-r²SCAN and r²SCAN each moved the atoms again, without strain. Each method has its own lattice and elastic constants, and its cutoff's middle is 510 eV in HSE06, 570 eV in DD-r²SCAN and 570 eV in r²SCAN. DD-r²SCAN is a dielectric-dependent global hybrid on r²SCAN, whose 20.5% of exact exchange is the inverse of r²SCAN's optical permittivity. Each relaxed cell was searched for lower electronic states. A strained one starts from the unstrained structure and magnetic order, so another form may come lower under strain. Dipoles come from the stress less the perfect supercell's, averaged over the defect's own symmetry. Charged formation energies have Kumagai and Oba's correction, with r²SCAN's static permittivity and its slope in the strain. Their dipoles take the band edge's own slope, in place of the program's estimated offset.", "known_error": "Against measurements, and as a share of their mean size, HSE06 missed the volumes of 12 dopants in Si, Ge, GaAs and diamond by 20% on average, the pressure shifts of 16 levels in Si, Ge, GaAs and InP by 19%, and the traceless dipoles of 6 defects in Si and diamond by 26%, with every clear sign right. Most of those levels' shifts are largely the band's own. No other host was checked, and so no oxide or nitride.", "definitions": "Strain and stress are positive in tension. The conventional cell's a lies along x and its b in the plane of x and y, and tensors are listed as xx, yy, zz, yz, xz and xy. The elastic dipole is minus the formation energy's slope in the strain, with the atoms' chemical potentials fixed. The relaxation volume is that energy's slope in the pressure, where 1 Å³ is 6.24 meV/GPa. It's the crystal's change of volume at a fixed number of sites. An atom's listed neighbours are only its nearest, and may leave out bonds that are over about a tenth longer. A charged defect's values depend on where its electrons go, and have the Fermi level tied to the valence band's top unless they name the conduction band. Where a strain splits either edge, dipoles and slopes take its mean, while the series takes the highest valence state and the lowest conduction one. Under biaxial strain the crystal is a film on the named plane with a free face, and under uniaxial stress a bar along the named direction with free sides, both by linear elasticity. The values hold only for the printed form and its copies under the host's symmetry. Any form on an unlike site or along an unlike bond wasn't strained, though it can lie close in energy and have slopes of the other sign.", "notes": ["By the search it can also take the charge -5 and +7, at which it wasn't strained."], "host_crystal": {"space_group": "Pc", "a_b_c_Å": {"HSE06": [5.256, 5.046, 5.072], "DD-r²SCAN": [5.242, 5.034, 5.059], "r²SCAN": [5.265, 5.051, 5.078]}, "β_in_HSE06_degrees": 90.2, "volume_per_atom_Å3": {"HSE06": 11.21, "DD-r²SCAN": 11.13, "r²SCAN": 11.25}, "bulk_modulus_GPa": {"HSE06": 215, "DD-r²SCAN": 227, "r²SCAN": 214}, "elastic_constants_in_HSE06_GPa": {"C11": 370, "C12": 141, "C13": 105, "C22": 415, "C23": 132, "C25": 3, "C33": 406, "C35": 3, "C44": 95, "C46": -2, "C55": 88, "C66": 130}, "band_gap_eV": {"HSE06": 5.63, "DD-r²SCAN": 6.36, "r²SCAN": 4.47}, "gap_under_pressure_meV_per_GPa": {"HSE06": 10.9, "DD-r²SCAN": 13.5, "r²SCAN": 13.0}, "dipole_to_add_per_unit_charge_for_the_conduction_band_in_HSE06_eV": [-0.3, 3.6, 4.3, 0.0, 0.6, 0.0]}, "states": [{"charge": 3, "net_spin_μB": 0, "structure_in_HSE06": {"point_group_within_0.1_Å": "1", "in_words": "One Ta has 5 O at 1.95 to 2.04 Å, 1 C at 2.02 Å and 1 O at 2.19 Å, and lies 0.41 Å from a site of Hf, which in the perfect crystal has 7 neighbours at a mean 2.15 Å. One C lies between the sites, with 2 O at 1.47 to 1.48 Å, 1 Ta at 2.02 Å and 1 Hf at 2.29 Å. A site of O, which in the perfect crystal has 3 neighbours at a mean 2.11 Å, is empty, with 1 Hf at 2.20 Å, 1 Zr at 2.33 Å and 1 Ta at 2.40 Å from its middle. The host's other largest moves are O by 0.55 Å and O by 0.33 Å.", "nearest_atoms_Å": ["C 0.07 -0.70 0.32", "Ta -0.94 1.05 0.21", "O -0.33 -0.42 1.71", "O -1.25 -0.88 -0.35", "O 0.21 1.97 -1.08", "O -2.23 1.69 1.53", "O -2.44 1.64 -1.02", "O 0.36 2.04 1.44", "Hf 1.81 -2.18 0.28", "Zr 1.52 0.74 -2.46"]}, "Bader_charges_and_volumes_in_HSE06": "Ta +2.85 e and 9.3 Å³; C +0.03 e and 10.2 Å³; the perfect host's Hf +2.78 e and 9.7 Å³; the perfect host's O -1.38 e and 11.9 Å³; the perfect host's Zr +2.74 e and 9.8 Å³", "elastic_dipole_eV": {"HSE06": [7.7, 5.2, 5.2, -4.1, -3.3, -0.7], "DD-r²SCAN": [7.1, 4.9, 4.7, -4.2, -3.2, -1.0], "r²SCAN": [7.3, 5.6, 5.0, -4.0, -3.0, -0.9]}, "relaxation_volume_Å3": {"HSE06": 4.6, "DD-r²SCAN": 4.0, "r²SCAN": 4.5}, "relaxation_volume_with_the_Fermi_level_at_the_conduction_band_Å3": {"HSE06": 9.9, "DD-r²SCAN": 10.5, "r²SCAN": 10.8}, "slopes_of_the_formation_energy": {"meV_per_%_of_biaxial_strain": {"(0 0 1)": {"HSE06": -99, "DD-r²SCAN": -92, "r²SCAN": -99}}, "meV_per_%_of_strain_under_uniaxial_stress": {"[1 0 0]": {"HSE06": -53, "DD-r²SCAN": -47, "r²SCAN": -47}}}}, {"charge": -1, "net_spin_μB": 0, "structure_in_HSE06": {"point_group_within_0.1_Å": "1", "in_words": "One Ta has 1 C at 1.94 Å and 6 O at 1.99 to 2.29 Å, and lies on a site of Hf, which in the perfect crystal has 7 neighbours at a mean 2.15 Å. One C has 1 Ta at 1.94 Å, 2 Zr at 2.14 to 2.22 Å and 1 Hf at 2.21 Å, and lies on a site of O, which in the perfect crystal has 4 neighbours at a mean 2.19 Å.", "nearest_atoms_Å": ["C -0.65 -0.41 0.59", "Ta 0.65 0.42 -0.59", "O -0.16 2.09 -1.32", "O 1.70 -0.84 -1.87", "O 1.27 1.56 1.06", "Zr 0.35 -1.81 1.87", "O 2.01 -0.79 0.59", "Zr -2.23 0.47 1.86", "Hf -1.87 -1.78 -0.64", "O -0.84 -0.48 -2.00", "O 2.48 1.52 -1.40"]}, "Bader_charges_and_volumes_in_HSE06": "Ta +2.82 e and 9.6 Å³; C -1.78 e and 13.5 Å³", "elastic_dipole_eV": {"HSE06": [1.6, 4.8, 5.7, 1.1, -0.4, 2.2], "DD-r²SCAN": [2.0, 5.4, 6.4, 1.1, -0.5, 2.3], "r²SCAN": [1.9, 5.2, 6.2, 1.0, -0.5, 2.2]}, "relaxation_volume_Å3": {"HSE06": 2.9, "DD-r²SCAN": 3.2, "r²SCAN": 3.3}, "relaxation_volume_with_the_Fermi_level_at_the_conduction_band_Å3": {"HSE06": 1.1, "DD-r²SCAN": 1.1, "r²SCAN": 1.2}, "slopes_of_the_formation_energy": {"meV_per_%_of_biaxial_strain": {"(0 0 1)": {"HSE06": -30, "DD-r²SCAN": -36, "r²SCAN": -34}}, "meV_per_%_of_strain_under_uniaxial_stress": {"[1 0 0]": {"HSE06": 7, "DD-r²SCAN": 7, "r²SCAN": 7}}}}, {"charge": -3, "net_spin_μB": 0, "structure_in_HSE06": {"point_group_within_0.1_Å": "1", "in_words": "One C has 1 Ta at 1.98 Å, 2 Zr at 2.13 to 2.16 Å and 1 Hf at 2.19 Å, and lies on a site of O, which in the perfect crystal has 4 neighbours at a mean 2.19 Å. One Ta has 1 C at 1.98 Å and 5 O at 2.11 to 2.28 Å, and lies 0.41 Å from a site of Hf, which in the perfect crystal has 7 neighbours at a mean 2.15 Å. The host's other largest moves are O by 0.61 Å and O by 0.34 Å.", "nearest_atoms_Å": ["C 0.34 -0.66 -0.65", "Ta -0.34 0.66 0.65", "O -1.61 2.18 -0.06", "O 0.77 1.99 -0.58", "O -0.30 1.55 2.59", "Zr -1.04 -1.69 -1.91", "Zr 1.52 0.53 -2.00", "O 0.48 -0.89 1.94", "Hf 1.89 -1.68 0.53", "O -2.07 -0.36 1.73", "O -2.54 -0.60 -0.86"]}, "Bader_charges_and_volumes_in_HSE06": "C -1.88 e and 14.2 Å³; Ta +2.13 e and 12.9 Å³", "elastic_dipole_eV": {"HSE06": [6.9, 16.0, 18.7, 5.2, -0.5, 2.3], "DD-r²SCAN": [7.6, 17.2, 19.9, 5.4, -1.0, 2.3], "r²SCAN": [7.2, 16.4, 19.3, 5.0, -0.7, 2.2]}, "relaxation_volume_Å3": {"HSE06": 10.0, "DD-r²SCAN": 10.4, "r²SCAN": 10.5}, "relaxation_volume_with_the_Fermi_level_at_the_conduction_band_Å3": {"HSE06": 4.8, "DD-r²SCAN": 3.9, "r²SCAN": 4.3}, "slopes_of_the_formation_energy": {"meV_per_%_of_biaxial_strain": {"(0 0 1)": {"HSE06": -120, "DD-r²SCAN": -128, "r²SCAN": -119}}, "meV_per_%_of_strain_under_uniaxial_stress": {"[1 0 0]": {"HSE06": 8, "DD-r²SCAN": 11, "r²SCAN": 11}}}}], "levels": [{"transition": "(+3/-1)", "notes": ["These charges' lowest forms are different centres, on unlike sites, along unlike axes or with their parts exchanged. So this level and its shifts hold only if the defect can move from one to the other."], "above_the_valence_band_eV": {"HSE06": 2.86, "DD-r²SCAN": 3.18, "r²SCAN": 2.02}, "growth_of_its_distance_from_the_valence_band_meV_per_GPa": {"HSE06": -3, "DD-r²SCAN": -1, "r²SCAN": -2}, "growth_of_its_distance_from_the_conduction_band_meV_per_GPa": {"HSE06": 14, "DD-r²SCAN": 15, "r²SCAN": 15}}, {"transition": "(-1/-3)", "notes": ["These charges' lowest forms are different centres, on unlike sites, along unlike axes or with their parts exchanged. So this level and its shifts hold only if the defect can move from one to the other."], "above_the_valence_band_eV": {"HSE06": 5.22, "DD-r²SCAN": 5.66, "r²SCAN": 4.4}, "growth_of_its_distance_from_the_valence_band_meV_per_GPa": {"HSE06": 22, "DD-r²SCAN": 22, "r²SCAN": 23}, "growth_of_its_distance_from_the_conduction_band_meV_per_GPa": {"HSE06": -11, "DD-r²SCAN": -9, "r²SCAN": -10}}], "agreement_of_the_methods": "Each of the defect's volumes and slopes has 3 methods. Of the 14 that aren't close to zero, they agree on every sign, and their range is a median 11% of the largest size. They agree on the order of the charges' volumes.", "series_in_HSE06": {"hydrostatic_pressure": {"volume_change_%": [-1.5, 0.0, 1.5], "pressure_GPa": [3.38, 0.0, -3.06], "band_gap_eV": [5.668, 5.627, 5.598], "charge_+3": {"change_in_formation_energy_meV": [86, 0, -105], "the_same_at_the_conduction_band_meV": [210, 0, -191], "mean_distance_from_Ta_to_its_5_nearest_O_Å": [1.996, 2.002, 2.007], "mean_distance_from_C_to_its_2_nearest_O_Å": [1.475, 1.475, 1.476]}, "charge_-1": {"change_in_formation_energy_meV": [60, 0, -56], "mean_distance_from_Ta_to_its_1_nearest_C_Å": [1.937, 1.94, 1.941], "mean_distance_from_C_to_its_1_nearest_Ta_Å": [1.937, 1.94, 1.941]}, "charge_-3": {"change_in_formation_energy_meV": [203, 0, -190], "mean_distance_from_C_to_its_1_nearest_Ta_Å": [1.973, 1.976, 1.978], "mean_distance_from_Ta_to_its_1_nearest_C_Å": [1.973, 1.976, 1.978]}, "(+3/-1)_between_different_centres_above_the_valence_band_eV": [2.856, 2.862, 2.874], "(-1/-3)_between_different_centres_above_the_valence_band_eV": [5.29, 5.219, 5.151]}, "biaxial_strain_on_(0 0 1)": {"strain_%": [-2.0, -1.0, 0.0, 1.0, 2.0], "stress_GPa": [-10.21, -4.89, 0.0, 4.36, 8.01], "volume_change_per_unit_strain": 1.42, "band_gap_eV": [5.648, 5.638, 5.627, 5.625, 5.643], "rise_of_the_valence_top_beyond_its_mean_slope_meV": [0, -1, 0, -4, -19], "charge_+3": {"change_in_formation_energy_meV": [178, 91, 0, -112, -257], "the_same_at_the_conduction_band_meV": [241, 125, 0, -117, -208], "mean_distance_from_Ta_to_its_5_nearest_O_Å": [1.991, 1.996, 2.002, 2.007, 2.013], "mean_distance_from_C_to_its_2_nearest_O_Å": [1.473, 1.475, 1.475, 1.476, 1.476]}, "charge_-1": {"change_in_formation_energy_meV": [43, 26, 0, -34, -81], "mean_distance_from_Ta_to_its_1_nearest_C_Å": [1.939, 1.94, 1.94, 1.938, 1.936], "mean_distance_from_C_to_its_1_nearest_Ta_Å": [1.939, 1.94, 1.94, 1.938, 1.936]}, "charge_-3": {"change_in_formation_energy_meV": [146, 96, 0, -121, -247], "mean_distance_from_C_to_its_1_nearest_Ta_Å": [1.975, 1.975, 1.976, 1.977, 1.977], "mean_distance_from_Ta_to_its_1_nearest_C_Å": [1.975, 1.975, 1.976, 1.977, 1.977]}, "(+3/-1)_between_different_centres_above_the_valence_band_eV": [2.829, 2.846, 2.862, 2.882, 2.906], "(-1/-3)_between_different_centres_above_the_valence_band_eV": [5.27, 5.253, 5.219, 5.175, 5.136]}, "uniaxial_stress_along_[1 0 0]": {"strain_%": [-1.0, 0.0, 1.0], "stress_GPa": [-3.24, 0.0, 2.98], "volume_change_per_unit_strain": 0.55, "band_gap_eV": [5.607, 5.627, 5.648], "charge_+3": {"change_in_formation_energy_meV": [52, 0, -54], "the_same_at_the_conduction_band_meV": [-7, 0, 10], "mean_distance_from_Ta_to_its_5_nearest_O_Å": [2.0, 2.002, 2.004], "mean_distance_from_C_to_its_2_nearest_O_Å": [1.475, 1.475, 1.475]}, "charge_-1": {"change_in_formation_energy_meV": [-9, 0, 5], "mean_distance_from_Ta_to_its_1_nearest_C_Å": [1.941, 1.94, 1.937], "mean_distance_from_C_to_its_1_nearest_Ta_Å": [1.941, 1.94, 1.937]}, "charge_-3": {"change_in_formation_energy_meV": [-14, 0, 4], "mean_distance_from_C_to_its_1_nearest_Ta_Å": [1.977, 1.976, 1.974], "mean_distance_from_Ta_to_its_1_nearest_C_Å": [1.977, 1.976, 1.974]}, "(+3/-1)_between_different_centres_above_the_valence_band_eV": [2.847, 2.862, 2.877], "(-1/-3)_between_different_centres_above_the_valence_band_eV": [5.216, 5.219, 5.218]}}, "run_times": ["HSE06 relaxation and search for lower states of the perfect supercell, in the DFT code (144 atoms): 38 s on one H100.", "HSE06 relaxation and search for lower states, in the DFT code, 3 runs (144 atoms): 53 to 72 s each on one H100.", "HSE06 relaxations and searches for lower states under strain of the perfect supercell, in the DFT code, 2 runs (144 atoms): 71 to 140 s each on one H200.", "HSE06 relaxations and searches for lower states under strain of the perfect supercell, in the DFT code (144 atoms): 72 s on one H100.", "HSE06 relaxations and searches for lower states under strain, in the DFT code, 3 runs (144 atoms): 275 to 381 s each on one H100.", "DD-r²SCAN relaxation and search for lower states of the perfect supercell, in the DFT code (144 atoms): 51 s on one H100.", "DD-r²SCAN relaxation and search for lower states, in the DFT code, 3 runs (144 atoms): 55 to 81 s each on one H100.", "r²SCAN relaxation and search for lower states of the perfect supercell, in the DFT code (144 atoms): 185 s on 8 vCPUs (AMD EPYC).", "r²SCAN relaxation and search for lower states, in the DFT code, 3 runs (144 atoms): 334 to 931 s each on 8 vCPUs (AMD EPYC 9755, Intel Xeon 6975P-C)."]}